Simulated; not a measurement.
{"title": "A molecule breaks one of a surface atom's bonds (the etchant: HBr; the proton's relay: none; the surface: Ge(110), with one H on each top Ge atom; the site: 1; the bond: to *Ge (a back bond); the atom's end groups: Br₃; the atom's bonds to the solid: 1; the earlier steps: 2 × HBr)", "sort": "a molecule breaks one of a surface atom's bonds", "series": [{"series": "A molecule breaks one of a surface atom's bonds (the proton's relay: none; the surface: Ge(110), with one H on each top Ge atom; the site: 1; the bond: to *Ge (a back bond); the atom's end groups: Br₃; the atom's bonds to the solid: 1; the earlier steps: 2 × HBr)", "what_changes": "the etchant", "here": "HBr"}, {"series": "A molecule breaks one of a surface atom's bonds (the etchant: HBr; the proton's relay: none; the atom's end groups: Br₃; the atom's bonds to the solid: 1; the earlier steps: 2 × HBr; the kind of bond: one to the solid)", "what_changes": "the surface and its site", "here": "Ge(110), with one H on each top Ge atom; site 1; (*Ge)GeBr₃; bond to *Ge (a back bond)"}, {"series": "A molecule breaks one of a surface atom's bonds (the etchant: HBr; the proton's relay: none; the surface: Ge(110), with one H on each top Ge atom; the site: 1; the atom's end groups at first: Br; the kind of bond: one to the solid; the earlier steps' gas: HBr)", "what_changes": "the number of earlier steps on that atom, and where an atom has unlike bonds the one that breaks", "here": "2, (*Ge)GeBr₃, bond to *Ge (a back bond)"}, {"series": "A molecule breaks one of a surface atom's bonds (the etchant: HX; the proton's relay: none; the surface: Ge(110), with one H on each top Ge atom; the site: 1; the bond: to *Ge (a back bond); the atom's end groups: X₃; the atom's bonds to the solid: 1; the earlier steps: 2 × HX)", "what_changes": "the halogen X", "here": "Br"}], "method": "The structures were to be converged with r²SCAN+rVV10 on a slab, in VASP 6.6.1, after any search for them with a learned potential.", "no_result": "The step wasn't searched, since the product of the earlier step (*Ge)(*GeH)GeBr₂ + HBr(g) → (*Ge)GeBr₃ + *GeH₂ rearranged as it relaxed. ", "run_times": ["r²SCAN+rVV10 relaxation in VASP, with the learned potential PET-MAD choosing the steps, 6 runs (84 to 88 atoms): 314 to 1,834 s each on 32 vCPUs (AMD EPYC).", "r²SCAN+rVV10 single point in VASP, after a rough start in RPBE, 6 runs (84 to 88 atoms): 274 to 1,529 s each on 32 vCPUs (AMD EPYC, Intel Xeon).", "search for the lowest product with the learned potential PET-MAD and D3(BJ), 3 runs (86 to 88 atoms): 228 to 296 s each on 16 vCPUs (AMD EPYC).", "r²SCAN+rVV10 relaxation of a molecule in VASP, with the learned potential PET-MAD choosing the steps (2 atoms): 61 s on 8 vCPUs (AMD EPYC).", "r²SCAN+rVV10 single point of a molecule in VASP, after a rough start in RPBE (2 atoms): 95 s on 8 vCPUs (AMD EPYC)."]}